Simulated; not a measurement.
{"formula": "Ti2W5", "space_group": "R-3m", "property": "orbital make-up of the electronic states", "method": {"name": "r²SCAN, with Löwdin's projections of the states", "program": "our DFT code", "known_error": "In our tests on 61 crystals, our DFT code and VASP agreed within 0.05 eV on a centre and 1 point on a share nine times in ten, but another choice of orbitals often changes a share by 10 to 60% of itself, and typically moves a centre by 0.1 eV, or by 0.3 for an early metal's d and 0.7 for a metal's p."}, "notes": ["Our DFT code projects the states on free atoms' orbitals, made orthogonal by Löwdin's method, and our own script averages over energy, so counts and shares are approximate.", "A shell's centre is the mean energy of the middle 80% of its filled states, over all its element's atoms, and its marks are the means around their 10% and 90% points. Its count includes its share of the bonds, so a formally empty shell has one too.", "Energies are from the Fermi level, and states are counted down to −17 eV. A shell may have gaps between its marks, so its centre is a mean and needn't be a level. Weight in a distant band can pull a mark far out, and the centre too.", "Densities of states are of both spins, and are converged to about 5%, except beside narrow peaks and in dips. Those at the Fermi level are averaged over about 0.1 eV, so beside a steep edge they take in its tail.", "The rest of the states lies in shells that aren't named, such as most elements' outer s, or in no orbital, as between the atoms. Most metals' empty p shells aren't projected on, so their neighbours' counts and shares take in part of that weight.", "These states are calculated without spin–orbit coupling, which would split W 5d."], "values": {"filled_shells": {"Ti 3d": {"electrons_per_atom": 2.9, "centre_eV": -1.61, "lower_mark_eV": -4.1, "upper_mark_eV": -0.3}, "W 5d": {"electrons_per_atom": 5.0, "centre_eV": -2.3, "lower_mark_eV": -4.2, "upper_mark_eV": -0.6}}, "states_at_the_fermi_level_per_eV_per_atom": 0.77, "mean_states_per_eV_per_atom_in_ranges_from_the_fermi_level": {"−1.5 to 0 eV": 1.19, "−0.3 to 0 eV": 0.95, "0 to 0.3 eV": 0.66, "0 to 1.5 eV": 0.46}, "shares_at_the_fermi_level_percent": {"W 5d": 49, "Ti 3d": 35, "the rest": 16}, "states_at_the_fermi_level_per_eV_per_atom_of_its_element": {"Ti 3d": 0.96, "W 5d": 0.53}}, "structure": {"cell": {"a": 4.481, "c": 19.14}, "sites": [["Ti", "6c", 0, 0, 0.4264], ["W", "3a", 0, 0, 0], ["W", "6c", 0, 0, 0.1457], ["W", "6c", 0, 0, 0.2846]], "relaxed_in": "r²SCAN", "starting_structure": "a guess, made by putting other elements into another crystal's structure, and relaxing or resizing it with learned potentials"}, "ground_state": {"method": "r²SCAN", "program": "our DFT code", "energy_above_hull_meV_per_atom": 17, "magnetic_order": "none"}, "notes_on_the_results": {"notes": ["Within 1.5 eV of the Fermi level the density of states, per eV and atom and averaged over about 0.1 eV, is highest (1.43) at −0.65 eV. It stays above half of that from −2.53 to +0.08 eV, which reaches beyond those 1.5 eV. Within 1.5 eV of the Fermi level it is lowest (0.34) at +1.00 eV."]}, "run_times": {"this_property": ["Our DFT code, r²SCAN single point with density of states (7 atoms, 9×9×9 k-mesh, 17×17×17 k-mesh for the density of states): 18 s on 16 vCPUs (AMD EPYC)."]}}